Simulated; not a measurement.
{"formula": "AgInW2O8", "space_group": "C2/c", "property": "Bader charges", "method": {"name": "r²SCAN, with Bader's analysis of the density", "program": "our DFT code", "known_error": "In our tests on over 100 crystals, our DFT code's and VASP's mean charges of an element differed by 0.01 e in the median, and by about 0.3 e at most, in perchlorates, where our DFT code's match a calculation with all the electrons."}, "notes": ["Sites are numbered by element in the order of the structure's list, and are given only where an element's atoms differ by 0.05 e or more.", "A Bader charge is not an oxidation state: in a salt it's usually smaller, and in an alloy it also counts how the atoms share the space.", "Our own script averages the atoms' charges, and gives any maximum of the density on a bond between two like atoms of a non-metal or metalloid to those atoms.", "The values leave out spin–orbit coupling.", "The remaining notes are on the crystal's structure and ground state.", "r²SCAN puts Cu's and Ag's filled d levels too high, so such a compound's gap is typically 0.8 to 1.5 eV too narrow, and can close."], "structure": {"cell": {"a": 10.026, "b": 11.815, "c": 5.061, "beta": 90.82}, "sites": [["Ag", "4e", 0, 0.1438, 0.25], ["In", "4e", 0, 0.667, 0.25], ["W", "8f", 0.2455, 0.4113, 0.2579], ["O", "8f", 0.1208, 0.3241, 0.1016], ["O", "8f", 0.1352, 0.1914, 0.6336], ["O", "8f", 0.14, 0.4428, 0.5694], ["O", "8f", 0.1594, 0.0412, 0.0385]], "relaxed_in": "r²SCAN", "starting_structure": "a guess, made by putting other elements into another crystal's structure, and relaxing or resizing it with learned potentials"}, "values": {"mean_charges_e": {"Ag": 0.8, "In": 2.08, "W": 3.1, "O": -1.13}, "charges_of_unlike_sites_e": {"O1": -1.09, "O2": -1.08, "O3": -1.22, "O4": -1.14}, "mean_basin_volumes_Å3": {"Ag": 16.9, "In": 11.5, "W": 9.1, "O": 12.9}}, "ground_state": {"method": "r²SCAN", "program": "our DFT code", "energy_above_hull_meV_per_atom": 0, "magnetic_order": "none"}, "run_times": {"this_property": ["Our DFT code, r²SCAN single point with Bader charges (24 atoms, 128 k-points): 19 s on 16 vCPUs (AMD EPYC)."]}}